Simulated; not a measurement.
{"series": "Adsorption of the C2 hydrocarbons on α-cristobalite SiO₂(101) with 2.4 OSiMe₃ and 2.4 OH per nm²", "what_changes": "the order of the C–C bond", "about": "These values are gathered from the members' own records, and the series may have further members that aren't given here. A pair of members is compared in the methods that have both. The methods disagree on it if two put it in opposite orders, each by more than any stated margin, and it's otherwise too close to tell if one is within that margin. Signs are counted likewise. A percentage is null where the mean size is within the margin. Agreement between methods doesn't show that they're right.", "quantities": [{"quantity": "adsorption energy, in eV", "methods_and_checks": ["Plane-wave PAW DFT, with one adsorbate in a periodic slab's cell. A learned potential proposed the poses, r²SCAN+rVV10 relaxed the best, and the other functionals took its lowest structure, which they relaxed again on metals and left as it was elsewhere, so another form may be lower in them. Each value is for the lowest structure found in which the adsorbate stays whole, counted from the clean slab and the free adsorbate, and is negative for binding. A member that reacted in every start, or in effect in its lowest structure, is missing. Reactions weren't searched for and no barrier was calculated, so a member with no remark on a lower product may be only metastable too. Members can also differ in their cell, as each one's coverage shows, and unlike surfaces in their slab's thickness and in how fully they're ended."], "members": [{"member": "C2H6", "note": "0.6 per nm²; no bond to the surface, reaching below the outermost atoms; its class is unchecked against measurements", "r²SCAN+rVV10": -0.31, "rev-vdW-DF2": -0.28, "RPBE-D3": -0.32, "HSE06-D3": -0.32, "ωB97M-V": -0.35}, {"member": "C2H4", "note": "0.6 per nm²; no bond to the surface, reaching below the outermost atoms; its class is unchecked against measurements", "r²SCAN+rVV10": -0.33, "rev-vdW-DF2": -0.29, "RPBE-D3": -0.32, "HSE06-D3": -0.35, "ωB97M-V": -0.36}, {"member": "C2H2", "note": "0.6 per nm²; no bond to the surface, reaching below the outermost atoms; the search also met a lower product of a reaction, at -2.02 eV in r²SCAN+rVV10; its class is unchecked against measurements", "r²SCAN+rVV10": -0.35, "rev-vdW-DF2": -0.31, "RPBE-D3": -0.3, "HSE06-D3": -0.38, "ωB97M-V": -0.37}], "agreement": {"margin": 0.05, "all methods": {"on_each_member's_sign": {"agree": 3, "disagree": 0}, "on_each_pair's_order": {"agree": 0, "disagree": 0, "too_close_to_tell": 3}}, "rev-vdW-DF2 against r²SCAN+rVV10": {"on_each_member's_sign": {"agree": 3, "disagree": 0}, "on_each_pair's_order": {"agree": 0, "disagree": 0, "too_close_to_tell": 3}, "mean_difference": 0.0367, "mean_absolute_difference_as_percent_of_the_mean_size": 11.1, "mean_absolute_difference_in_changes_between_members_as_percent_of_their_mean_size": null}, "RPBE-D3 against r²SCAN+rVV10": {"on_each_member's_sign": {"agree": 3, "disagree": 0}, "on_each_pair's_order": {"agree": 0, "disagree": 0, "too_close_to_tell": 3}, "mean_difference": 0.0167, "mean_absolute_difference_as_percent_of_the_mean_size": 7.1, "mean_absolute_difference_in_changes_between_members_as_percent_of_their_mean_size": null}, "HSE06-D3 against r²SCAN+rVV10": {"on_each_member's_sign": {"agree": 3, "disagree": 0}, "on_each_pair's_order": {"agree": 0, "disagree": 0, "too_close_to_tell": 3}, "mean_difference": -0.02, "mean_absolute_difference_as_percent_of_the_mean_size": 6.1, "mean_absolute_difference_in_changes_between_members_as_percent_of_their_mean_size": null}, "ωB97M-V against r²SCAN+rVV10": {"on_each_member's_sign": {"agree": 3, "disagree": 0}, "on_each_pair's_order": {"agree": 0, "disagree": 0, "too_close_to_tell": 3}, "mean_difference": -0.03, "mean_absolute_difference_as_percent_of_the_mean_size": 9.1, "mean_absolute_difference_in_changes_between_members_as_percent_of_their_mean_size": null}}}]}